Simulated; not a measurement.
{"formula": "V14MoAu", "space_group": "P4/mmm", "property": "Bader charges", "method": {"name": "r²SCAN, with Bader's analysis of the density", "program": "our DFT code", "known_error": "In our tests on over 100 crystals, our DFT code's and VASP's mean charges of an element differed by 0.01 e in the median, and by about 0.3 e at most, in perchlorates, where our DFT code's match a calculation with all the electrons."}, "notes": ["Sites are numbered by element in the order of the structure's list, and are given only where an element's atoms differ by 0.05 e or more.", "A Bader charge is not an oxidation state: in a salt it's usually smaller, and in an alloy it also counts how the atoms share the space.", "Our own script averages the atoms' charges, and gives any maximum of the density on a bond between two like atoms of a non-metal or metalloid to those atoms.", "Electrons between the atoms, as in an electride, count as an atom's unless the density has a maximum there.", "The values leave out spin–orbit coupling."], "caution": "The crystal's structure or ground state is in some doubt; see the notes after the results.", "structure": {"cell": {"a": 6.01, "c": 6.052}, "sites": [["V", "1a", 0, 0, 0], ["V", "1c", 0.5, 0.5, 0], ["V", "2e", 0, 0.5, 0.5], ["V", "2f", 0, 0.5, 0], ["V", "8r", 0.2438, 0.2438, 0.2401], ["Mo", "1b", 0, 0, 0.5], ["Au", "1d", 0.5, 0.5, 0.5]], "relaxed_in": "r²SCAN", "starting_structure": "a guess, made by putting other elements into another crystal's structure, and relaxing or resizing it with learned potentials"}, "values": {"mean_charges_e": {"V": 0.22, "Mo": -1.1, "Au": -1.93}, "charges_of_unlike_sites_e": {"V1": 0.03, "V2": 0.18, "V3": 0.32, "V4": 0.05, "V5": 0.26}, "mean_basin_volumes_Å3": {"V": 12.6, "Mo": 19.1, "Au": 22.6}}, "ground_state": {"method": "r²SCAN", "program": "our DFT code", "energy_above_hull_meV_per_atom": 0, "magnetic_order": "antiferromagnetic"}, "notes_on_the_results": {"notes": ["The remaining notes are on the crystal's structure and ground state.", "Only some starts reach its moments, and DFT often gives such a metal moments that the real one lacks, so this one's may not be real.", "In its magnetic order, a distortion strains the crystal by up to 1.0% and shifts atoms by up to 0.01 Å, which is averaged out in the structure that is given."]}, "run_times": {"this_property": ["Our DFT code, r²SCAN single point with Bader charges (32 atoms, 8×8×8 k-mesh, spin-polarised): 5.9 min on 16 vCPUs (AMD EPYC)."]}}